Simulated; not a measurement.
{"formula": "CsAgCdTe2", "space_group": "I-4m2", "property": "band gap", "method": {"name": "HSE06, without phonons or spin–orbit coupling, but for the values that name the coupling", "program": "dft", "known_error": "In our tests on 80 compounds of Cu or Ag, HSE06 missed the measured gap by 0.35 eV on average, and was usually too narrow."}, "notes": ["The change that spin–orbit coupling makes to the gap is from HSE06 made self-consistent with it."], "structure": {"cell": {"a": 4.586, "c": 15.754}, "sites": [["Cs", "2a", 0, 0, 0], ["Ag", "2c", 0, 0.5, 0.25], ["Cd", "2d", 0, 0.5, 0.75], ["Te", "4e", 0, 0, 0.3619]], "relaxed_in": "r²SCAN+rVV10", "starting_structure": "a guess, made by putting other elements into another crystal's structure, and relaxing or resizing it with learned potentials"}, "values": {"band_gap_eV": 1.86, "gap_type": "direct", "valence_top_at": "Γ", "conduction_bottom_at": "Γ", "least_direct_gap_eV": 1.86, "band_gap_with_spin_orbit_eV": 1.6, "least_direct_gap_with_spin_orbit_eV": 1.6}, "ground_state": {"method": "r²SCAN+rVV10", "program": "dft", "energy_above_hull_meV_per_atom": 0, "band_gap_eV": 1.46, "band_gap_with_spin_orbit_eV": 1.25, "magnetic_order": "none"}, "run_times": {"this_property": ["HSE06 single point with band energies (5 atoms, 147 k-points, bands at 2 k-points): 20 s on 16 vCPUs (AMD EPYC).", "HSE06 single point (5 atoms, 32 k-points): 6 s on 16 vCPUs (AMD EPYC).", "HSE06+SOC single point (5 atoms, 32 k-points): 25 s on 16 vCPUs (AMD EPYC).", "Together these used 14 vCPU-minutes."]}}